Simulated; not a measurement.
{"formula": "CaSi6N8", "space_group": "Imm2", "property": "Raman spectrum", "method": {"name": "harmonic modes at Γ, from force constants, Born charges and Raman tensors by perturbation theory in r²SCAN, with Placzek's formula for a powder's areas at 532 nm and 300 K, off resonance", "program": "The DFT code, with our own scripts for the modes, their symmetries and their areas", "known_error": "In our tests on 40 insulators, half of 110 measured Raman lines were met within 1.4%, and nine in ten within 7%; the line of largest area was the one that is measured strongest in 8 of 10 crystals (whose spectra we took from memory), and no efficiency was set against a measured one."}, "notes": ["Strongest means of largest area. Widths aren't calculated, and a narrow line may stand taller.", "Only a few kinds of bond are examined in naming a mode's motion, so it may also stretch others.", "Stability away from Γ wasn't calculated.", "The remaining notes are on the crystal's structure and ground state.", "The gap in r²SCAN is typically 20 to 30% too narrow, by our tests."], "caution": "Some of these results are doubtful; see the notes after them.", "structure": {"cell": {"a": 7.905, "b": 9.228, "c": 4.811}, "sites": [["Ca", "2a", 0, 0, 0], ["Si", "4d", 0, 0.3723, 0.4397], ["Si", "8e", 0.2025, 0.3386, 0.9307], ["N", "4c", 0.2112, 0, 0.3553], ["N", "4d", 0, 0.3154, 0.7854], ["N", "8e", 0.1803, 0.3016, 0.2839]], "relaxed_in": "r²SCAN", "starting_structure": "a guess, made by putting other elements into another crystal's structure, and relaxing or resizing it with learned potentials"}, "values": {"lines_allowed_by_symmetry": 42, "strongest_line_cm-1": 123, "strongest_line_percent_of_area": 27, "strongest_line_efficiency_1e-9_per_cm_per_sr": 49, "total_efficiency_1e-9_per_cm_per_sr": 180, "lines": [{"frequency_cm-1": 26, "symmetry": "B2", "area_percent_of_strongest": null, "kinetic_energy_and_motion": "Ca 86%"}, {"frequency_cm-1": 114, "symmetry": "B1", "area_percent_of_strongest": 28, "kinetic_energy_and_motion": "Ca 81%"}, {"frequency_cm-1": 123, "symmetry": "A1", "area_percent_of_strongest": 100, "kinetic_energy_and_motion": "Ca 81%"}, {"frequency_cm-1": 231, "symmetry": "A1", "area_percent_of_strongest": 6, "kinetic_energy_and_motion": "N 80%, Si 19%"}, {"frequency_cm-1": 268, "symmetry": "A2", "area_percent_of_strongest": 1, "kinetic_energy_and_motion": "N 83%, Si 17%"}, {"frequency_cm-1": 269, "symmetry": "B1", "area_percent_of_strongest": 2, "kinetic_energy_and_motion": "N 92%"}, {"frequency_cm-1": 308, "symmetry": "B2", "area_percent_of_strongest": 10, "kinetic_energy_and_motion": "Si 67%, N 33%"}, {"frequency_cm-1": 327, "symmetry": "A1", "area_percent_of_strongest": 16, "kinetic_energy_and_motion": "N 80%, Si 15%"}, {"frequency_cm-1": 329, "symmetry": "A2", "area_percent_of_strongest": "<1", "kinetic_energy_and_motion": "Si 77%, N 23%"}, {"frequency_cm-1": 332, "symmetry": "B1", "area_percent_of_strongest": 2, "kinetic_energy_and_motion": "N 55%, Si 45%"}, {"frequency_cm-1": 332, "symmetry": "B2", "area_percent_of_strongest": 1, "kinetic_energy_and_motion": "Si 72%, N 28%"}, {"frequency_cm-1": 361, "symmetry": "A2", "area_percent_of_strongest": "<1", "kinetic_energy_and_motion": "Si 75%, N 25%"}, {"frequency_cm-1": 390, "symmetry": "A2", "area_percent_of_strongest": 8, "kinetic_energy_and_motion": "Si 77%, N 23%"}, {"frequency_cm-1": 390, "symmetry": "B2", "area_percent_of_strongest": "<1", "kinetic_energy_and_motion": "N 79%, Si 20%"}, {"frequency_cm-1": 428, "symmetry": "A1", "area_percent_of_strongest": 19, "kinetic_energy_and_motion": "N 72%, Si 28%"}, {"frequency_cm-1": 441, "symmetry": "B1", "area_percent_of_strongest": 6, "kinetic_energy_and_motion": "N 67%, Si 27%"}, {"frequency_cm-1": 461, "symmetry": "A1", "area_percent_of_strongest": 8, "kinetic_energy_and_motion": "N 57%, Si 43%"}, {"frequency_cm-1": 465, "symmetry": "B2", "area_percent_of_strongest": 2, "kinetic_energy_and_motion": "Si 51%, N 48%"}, {"frequency_cm-1": 496, "symmetry": "B1", "area_percent_of_strongest": 2, "kinetic_energy_and_motion": "Si 77%, N 23%"}, {"frequency_cm-1": 502, "symmetry": "A1", "area_percent_of_strongest": 5, "kinetic_energy_and_motion": "Si 67%, N 32%"}, {"frequency_cm-1": 527, "symmetry": "A2", "area_percent_of_strongest": "<1", "kinetic_energy_and_motion": "Si 74%, N 26%"}, {"frequency_cm-1": 597, "symmetry": "B2", "area_percent_of_strongest": 4, "kinetic_energy_and_motion": "Si 67%, N 32%"}, {"frequency_cm-1": 597, "symmetry": "A1", "area_percent_of_strongest": 15, "kinetic_energy_and_motion": "Si 74%, N 26%"}, {"frequency_cm-1": 639, "symmetry": "A1", "area_percent_of_strongest": 21, "kinetic_energy_and_motion": "Si 74%, N 26%"}, {"frequency_cm-1": 646, "symmetry": "B1", "area_percent_of_strongest": "<1", "kinetic_energy_and_motion": "Si 86%"}, {"frequency_cm-1": 676, "symmetry": "B2", "area_percent_of_strongest": 7, "kinetic_energy_and_motion": "Si 94%"}, {"frequency_cm-1": 727, "symmetry": "B1", "area_percent_of_strongest": "<1", "kinetic_energy_and_motion": "N 62%, Si 38%"}, {"frequency_cm-1": 787, "symmetry": "A1", "area_percent_of_strongest": 25, "kinetic_energy_and_motion": "Si 56%, N 44%; stretches Si–N"}, {"frequency_cm-1": 812, "symmetry": "B2", "area_percent_of_strongest": "<1", "kinetic_energy_and_motion": "N 74%, Si 26%; stretches Si–N"}, {"frequency_cm-1": 841, "symmetry": "A1", "area_percent_of_strongest": 11, "kinetic_energy_and_motion": "N 68%, Si 32%; stretches Si–N"}, {"frequency_cm-1": 858, "symmetry": "A2", "area_percent_of_strongest": 1, "kinetic_energy_and_motion": "N 76%, Si 24%; stretches Si–N"}, {"frequency_cm-1": 875, "symmetry": "B1", "area_percent_of_strongest": 4, "kinetic_energy_and_motion": "N 73%, Si 27%; stretches Si–N"}, {"frequency_cm-1": 879, "symmetry": "A2", "area_percent_of_strongest": 4, "kinetic_energy_and_motion": "N 82%, Si 18%; stretches Si–N"}, {"frequency_cm-1": 883, "symmetry": "A1", "area_percent_of_strongest": 13, "kinetic_energy_and_motion": "N 84%, Si 16%; stretches Si–N"}, {"frequency_cm-1": 920, "symmetry": "B2", "area_percent_of_strongest": 2, "kinetic_energy_and_motion": "N 96%; stretches Si–N"}, {"frequency_cm-1": 927, "symmetry": "B1", "area_percent_of_strongest": "<1", "kinetic_energy_and_motion": "N 82%, Si 18%; stretches Si–N"}, {"frequency_cm-1": 955, "symmetry": "B2", "area_percent_of_strongest": 7, "kinetic_energy_and_motion": "N 78%, Si 22%; stretches Si–N"}, {"frequency_cm-1": 959, "symmetry": "A2", "area_percent_of_strongest": "<1", "kinetic_energy_and_motion": "N 81%, Si 19%; stretches Si–N"}, {"frequency_cm-1": 959, "symmetry": "B1", "area_percent_of_strongest": "<1", "kinetic_energy_and_motion": "N 85%, Si 15%; stretches Si–N"}, {"frequency_cm-1": 965, "symmetry": "A1", "area_percent_of_strongest": 33, "kinetic_energy_and_motion": "N 86%; stretches Si–N"}, {"frequency_cm-1": 1066, "symmetry": "B2", "area_percent_of_strongest": "<1", "kinetic_energy_and_motion": "N 82%, Si 18%; stretches Si–N"}, {"frequency_cm-1": 1106, "symmetry": "A2", "area_percent_of_strongest": 2, "kinetic_energy_and_motion": "N 81%, Si 19%; stretches Si–N"}], "optical_modes_by_where_symmetry_allows_them": {"Raman": "9A2", "Raman and infrared": "12A1 + 10B1 + 11B2"}, "mean_electronic_permittivity": 4.26}, "ground_state": {"method": "r²SCAN", "program": "dft", "energy_above_hull_meV_per_atom": 43, "magnetic_order": "none"}, "notes_on_the_results": {"notes": ["Its lines under 50 cm⁻¹ aren't counted among the strongest, in the shares or in the efficiencies. They lie close to the laser's own line, and their areas go nearly as the inverse square of an unsure frequency. As calculated, and in percent of the strongest line above 50 cm⁻¹, the area is 79 at 26 cm⁻¹.", "In the vibration at 123 cm⁻¹, with the largest move of an atom taken as 0.1 Å, the first-order changes of length include +0.06 Å for Ca–N (2.39 Å long).", "For the three strongest lines above 50 cm⁻¹, the sites with at least 15% of the kinetic energy are: Ca (81%) in the A1 line at 123 cm⁻¹; N3 (83%) in the A1 line at 965 cm⁻¹; Ca (81%) in the B1 line at 114 cm⁻¹. An element's sites are numbered in the structure's order.", "The polar mode at 26 cm⁻¹ is so soft that a small error in the forces would move it far.", "Polar modes are given at their transverse frequencies, with only the Raman area that is scattered within about 15 cm⁻¹ of those. Their longitudinal and oblique waves scatter at other frequencies, up to 1164 cm⁻¹, and are left out of the lines, the total and the shares."]}, "run_times": {"this_property": ["r²SCAN DFPT Γ-point phonons, permittivity and Born charges with their ground state (15 atoms, 72 k-points, further k-points of its own for the field's response): 13 s on 16 vCPUs (AMD EPYC).", "r²SCAN DFPT Raman tensors and χ⁽²⁾ with their ground state (15 atoms, 24 k-points, 81-point k-mesh for the density and further k-points of its own for the field's response): 71 s on 16 vCPUs (Intel Xeon).", "Together these used 22 vCPU-minutes."]}}